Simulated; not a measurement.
{"title": "Electromigration through the bulk of Al2Ca: activation energies and diffusion coefficients", "crystal": {"formula": "Al2Ca", "structure": "C15", "space group": "Fd-3m (227)", "r²SCAN conventional cell's edges in Å, and its angles": [7.983, 7.983, 7.983, 90.0, 90.0, 90.0]}, "method": "Plane-wave PAW DFT in our DFT code, in a periodic cell of 96 sites, at the perfect crystal's lattice at 0 K, with no spin–orbit coupling or zero-point energy. The learned potential PET-MAD proposed the starting structures, and gives none of the values. Structures and vibrations are r²SCAN's, without spin, with 0.25 eV of Gaussian smearing and k-points about 0.23 Å⁻¹ apart. Energies are single points on an interpolated mesh that is three times as fine, extrapolated from 0.15 eV of smearing to none, each with a search for lower electronic and magnetic states at 0.39 Å⁻¹. PBEsol and RPBE take those structures, scaled to their own volumes of the crystal. The smooth cutoff's middle is 360 eV in r²SCAN and 360 eV in the others. Each energy is corrected to zero pressure, by r²SCAN's stress and bulk modulus. Saddles are from climbing-image elastic bands, and each carrier counts only the lowest routes that were found.", "lab_check": "This method missed its lab check. The main method differed from the measured values of 12 energies of vacancies' formation and migration by 12% on average; 5 elements' activation energies of self-diffusion by 3% on average; 5 elements' diffusion coefficients at high temperatures by a factor of 6.9 on average (all too low); 7 tracers' activation energies in compounds by 27% on average (5 too high); and 4 tracers' diffusion coefficients in compounds by a factor of 110 on average (all too low). Those are in Al, Co, Cu, Mo, MoSi2, Ni2Si, Ni3Al, NiAl, TiAl and W, and we found no firm value for Ru, Rh or Ir. Only the compounds' tracers were outside our limits. Compounds were taken as exactly stoichiometric, though a slight excess of one element can move their energies by more than these misses.", "our_tests": "In r²SCAN, in five or six crystals of high symmetry, cells of over twice the size moved 24 single defects' formation energies by 2% on average (0.13 eV at most), and 10 vacancies' barriers by 2% (0.08 eV). One of those cells' 9 searches for an interstitial missed its lowest form, by 0.2 eV. Denser k-points moved such energies by under 1% on average, and prefactors by up to threefold. A second search, on another potential, repeated 20 of 20 defects' barriers, and VASP's single points differed on 13 by under 1% on average (0.04 eV at most). A search can still miss a lower form or route. ", "about": "A current moves atoms by biasing their diffusion, and this gives that diffusion through the bulk, from the listed carriers alone. Their walks' count of parallel paths can be threefold off. A narrow line's surfaces and boundaries are usually faster. An activation energy is the slope of an Arrhenius plot at 300 °C, and includes the carrier's formation. An element's D is its drift speed under a unit force on its atoms, times kT. It counts only net transport. Cycles that swap like atoms add nothing to it, so a tracer can diffuse many times faster, with a lower activation energy. The faster element's drift first changes the composition, while a void needs whole formula units to leave, whose D is that with the composition kept. The divacancy has one vacancy of each element, and an antisite's vacancy is on the sites that the antisite has joined. Defects are dilute and in equilibrium, which a real film may be far from at 400 °C or less. All methods take their entropies from r²SCAN's classical harmonic vibrations, with any under 1.0 THz raised to that, and with an even thermal expansion to first order. Electrons' and spins' entropies are left out. A compound's formation energies are effective ones: the slope of the Arrhenius plot of a defect's number at 300 °C, at a fixed composition, which is about zero for the defect that holds an excess. An excess of either element is held in solution, though a real crystal may shed it as another phase. The temperatures stand for a working chip, an accelerated test and the hottest step in making its wiring, at zero pressure. The current's force isn't calculated here.", "carriers that rest as other defects, in r²SCAN": {"Ca interstitial": "Ca on Al's site and Al interstitial"}, "by composition": {"stoichiometric": {"in any direction": {"each carrier's activation energy at its limiting saddle, eV": {"Al vacancy": {"r²SCAN": 2.21, "PBEsol": 2.09, "RPBE": 1.93}, "Ca vacancy": {"r²SCAN": 2.14, "PBEsol": 2.34, "RPBE": 1.93}, "Al antisite with a vacancy": {"r²SCAN": 3.84, "PBEsol": 3.99, "RPBE": 3.48}, "Ca antisite with a vacancy": {"r²SCAN": 4.17, "PBEsol": 3.69, "RPBE": 3.58}, "divacancy": {"r²SCAN": 3.39, "PBEsol": 3.53, "RPBE": 3.04}, "Al interstitial": {"r²SCAN": 3.13, "PBEsol": 3.09, "RPBE": 2.85}, "Ca interstitial": {"r²SCAN": 5.23, "PBEsol": 4.7, "RPBE": 4.93}}, "Al": {"set mainly, in r²SCAN at 300 °C, by the": "Al vacancy", "activation energy, eV": {"r²SCAN": 2.21, "PBEsol": 2.09, "RPBE": 1.93, "spread": "0.28 eV, or 13% of their mean size"}, "r²SCAN prefactor, cm²/s": 0.2, "r²SCAN activation volume, in atoms' volumes": 0.81, "log10 of D, in cm²/s": {"100 °C": {"r²SCAN": -30.5, "PBEsol": -29.0, "RPBE": -26.7, "spread": 3.8}, "300 °C": {"r²SCAN": -20.1, "PBEsol": -19.1, "RPBE": -17.6, "spread": 2.5}, "400 °C": {"r²SCAN": -17.2, "PBEsol": -16.4, "RPBE": -15.1, "spread": 2.1}}}, "Ca": {"set mainly, in r²SCAN at 300 °C, by the": "Ca vacancy", "activation energy, eV": {"r²SCAN": 2.14, "PBEsol": 2.34, "RPBE": 1.93, "spread": "0.41 eV, or 19% of their mean size"}, "r²SCAN prefactor, cm²/s": 0.01, "r²SCAN activation volume, in atoms' volumes": 1.75, "log10 of D, in cm²/s": {"100 °C": {"r²SCAN": -30.9, "PBEsol": -33.4, "RPBE": -28.1, "spread": 5.3}, "300 °C": {"r²SCAN": -20.8, "PBEsol": -22.4, "RPBE": -19.0, "spread": 3.4}, "400 °C": {"r²SCAN": -18.0, "PBEsol": -19.4, "RPBE": -16.5, "spread": 2.9}}}, "whole formula units": {"set mainly, in r²SCAN at 300 °C, by the": "Ca vacancy", "activation energy, eV": {"r²SCAN": 2.16, "PBEsol": 2.34, "RPBE": 1.93, "spread": "0.40 eV, or 19% of their mean size"}, "r²SCAN prefactor, cm²/s": 0.03, "r²SCAN activation volume, in atoms' volumes": 1.5, "log10 of D, in cm²/s": {"100 °C": {"r²SCAN": -30.7, "PBEsol": -32.9, "RPBE": -27.7, "spread": 5.2}, "300 °C": {"r²SCAN": -20.5, "PBEsol": -22.0, "RPBE": -18.6, "spread": 3.4}, "400 °C": {"r²SCAN": -17.7, "PBEsol": -18.9, "RPBE": -16.0, "spread": 2.9}}}}}, "0.2 at.% more Al": {"in any direction": {"each carrier's activation energy at its limiting saddle, eV": {"Al vacancy": {"r²SCAN": 2.66, "PBEsol": 2.54, "RPBE": 2.33}, "Ca vacancy": {"r²SCAN": 1.24, "PBEsol": 1.45, "RPBE": 1.14}, "Al antisite with a vacancy": {"r²SCAN": 1.61, "PBEsol": 1.77, "RPBE": 1.49}, "Ca antisite with a vacancy": {"r²SCAN": 5.96, "PBEsol": 5.47, "RPBE": 5.17}, "divacancy": {"r²SCAN": 2.94, "PBEsol": 3.08, "RPBE": 2.64}, "Al interstitial": {"r²SCAN": 2.68, "PBEsol": 2.65, "RPBE": 2.46}, "Ca interstitial": {"r²SCAN": 6.13, "PBEsol": 5.59, "RPBE": 5.73}}, "Al": {"set mainly, in r²SCAN at 300 °C, by the": "Al antisite with a vacancy", "activation energy, eV": {"r²SCAN": 1.67, "PBEsol": 2.5, "RPBE": 2.17, "spread": "0.83 eV, or 39% of their mean size"}, "r²SCAN prefactor, cm²/s": 1e-07, "r²SCAN activation volume, in atoms' volumes": 1.26, "log10 of D, in cm²/s": {"100 °C": {"r²SCAN": -29.2, "PBEsol": -31.5, "RPBE": -27.6, "spread": 3.9}, "300 °C": {"r²SCAN": -21.6, "PBEsol": -21.8, "RPBE": -19.9, "spread": 1.9}, "400 °C": {"r²SCAN": -19.2, "PBEsol": -18.5, "RPBE": -17.0, "spread": 2.2}}}, "Ca": {"set mainly, in r²SCAN at 300 °C, by the": "Ca vacancy", "activation energy, eV": {"r²SCAN": 1.24, "PBEsol": 1.45, "RPBE": 1.14, "spread": "0.31 eV, or 24% of their mean size"}, "r²SCAN prefactor, cm²/s": 6e-05, "r²SCAN activation volume, in atoms' volumes": 1.34, "log10 of D, in cm²/s": {"100 °C": {"r²SCAN": -21.0, "PBEsol": -23.8, "RPBE": -19.6, "spread": 4.2}, "300 °C": {"r²SCAN": -15.1, "PBEsol": -17.0, "RPBE": -14.2, "spread": 2.8}, "400 °C": {"r²SCAN": -13.5, "PBEsol": -15.1, "RPBE": -12.7, "spread": 2.4}}}, "whole formula units": {"set mainly, in r²SCAN at 300 °C, by the": "Al antisite with a vacancy", "activation energy, eV": {"r²SCAN": 1.67, "PBEsol": 2.5, "RPBE": 2.17, "spread": "0.83 eV, or 39% of their mean size"}, "r²SCAN prefactor, cm²/s": 2e-07, "r²SCAN activation volume, in atoms' volumes": 1.26, "log10 of D, in cm²/s": {"100 °C": {"r²SCAN": -29.1, "PBEsol": -31.3, "RPBE": -27.5, "spread": 3.8}, "300 °C": {"r²SCAN": -21.5, "PBEsol": -21.6, "RPBE": -19.7, "spread": 1.9}, "400 °C": {"r²SCAN": -19.0, "PBEsol": -18.3, "RPBE": -16.8, "spread": 2.2}}}}}, "0.2 at.% more Ca": {"in any direction": {"each carrier's activation energy at its limiting saddle, eV": {"Al vacancy": {"r²SCAN": 1.54, "PBEsol": 1.55, "RPBE": 1.37}, "Ca vacancy": {"r²SCAN": 3.48, "PBEsol": 3.43, "RPBE": 3.06}, "Al antisite with a vacancy": {"r²SCAN": 7.19, "PBEsol": 6.72, "RPBE": 6.29}, "Ca antisite with a vacancy": {"r²SCAN": 1.5, "PBEsol": 1.51, "RPBE": 1.33}, "divacancy": {"r²SCAN": 4.06, "PBEsol": 4.07, "RPBE": 3.6}, "Al interstitial": {"r²SCAN": 3.8, "PBEsol": 3.64, "RPBE": 3.42}, "Ca interstitial": {"r²SCAN": 3.89, "PBEsol": 3.61, "RPBE": 3.81}}, "Al": {"set mainly, in r²SCAN at 300 °C, by the": "Al vacancy", "activation energy, eV": {"r²SCAN": 1.54, "PBEsol": 1.55, "RPBE": 1.37, "spread": "0.18 eV, or 12% of their mean size"}, "r²SCAN prefactor, cm²/s": 0.004, "r²SCAN activation volume, in atoms' volumes": 0.8, "log10 of D, in cm²/s": {"100 °C": {"r²SCAN": -23.2, "PBEsol": -23.3, "RPBE": -20.9, "spread": 2.4}, "300 °C": {"r²SCAN": -16.0, "PBEsol": -16.0, "RPBE": -14.5, "spread": 1.5}, "400 °C": {"r²SCAN": -14.0, "PBEsol": -14.0, "RPBE": -12.7, "spread": 1.3}}}, "Ca": {"set mainly, in r²SCAN at 300 °C, by the": "Ca antisite with a vacancy", "activation energy, eV": {"r²SCAN": 1.5, "PBEsol": 1.51, "RPBE": 1.33, "spread": "0.18 eV, or 12% of their mean size"}, "r²SCAN prefactor, cm²/s": 1e-05, "r²SCAN activation volume, in atoms' volumes": 0.79, "log10 of D, in cm²/s": {"100 °C": {"r²SCAN": -25.2, "PBEsol": -25.3, "RPBE": -22.9, "spread": 2.4}, "300 °C": {"r²SCAN": -18.1, "PBEsol": -18.2, "RPBE": -16.7, "spread": 1.5}, "400 °C": {"r²SCAN": -16.2, "PBEsol": -16.3, "RPBE": -14.9, "spread": 1.4}}}, "whole formula units": {"set mainly, in r²SCAN at 300 °C, by the": "Ca antisite with a vacancy", "activation energy, eV": {"r²SCAN": 1.5, "PBEsol": 1.51, "RPBE": 1.33, "spread": "0.18 eV, or 12% of their mean size"}, "r²SCAN prefactor, cm²/s": 3e-05, "r²SCAN activation volume, in atoms' volumes": 0.79, "log10 of D, in cm²/s": {"100 °C": {"r²SCAN": -24.8, "PBEsol": -24.9, "RPBE": -22.5, "spread": 2.4}, "300 °C": {"r²SCAN": -17.7, "PBEsol": -17.8, "RPBE": -16.2, "spread": 1.6}, "400 °C": {"r²SCAN": -15.7, "PBEsol": -15.8, "RPBE": -14.5, "spread": 1.3}}}}}}, "for reference, copper, calculated alike": {"set mainly, in r²SCAN at 300 °C, by the": "Cu vacancy", "activation energy, eV": {"r²SCAN": 1.96, "PBEsol": 2.07, "RPBE": 1.68, "spread": "0.39 eV, or 20% of their mean size"}, "r²SCAN prefactor, cm²/s": 0.05, "r²SCAN activation volume, in atoms' volumes": 0.83, "log10 of D, in cm²/s": {"100 °C": {"r²SCAN": -27.8, "PBEsol": -29.3, "RPBE": -24.1, "spread": 5.2}, "300 °C": {"r²SCAN": -18.6, "PBEsol": -19.5, "RPBE": -16.1, "spread": 3.4}, "400 °C": {"r²SCAN": -16.0, "PBEsol": -16.8, "RPBE": -13.9, "spread": 2.9}}}, "doubts": ["Some of these results are doubtful; see the notes after them."], "notes_on_the_results": {"doubts": ["For the Ca interstitial: The potential's search left paths untried or unsettled that might be lower."]}}